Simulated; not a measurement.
{"formula": "YPd3Al9", "space_group": "R32", "property": "orbital make-up of the electronic states", "method": {"name": "r²SCAN, with Löwdin's projections of the states", "program": "our DFT code", "known_error": "In our tests on 61 crystals, our DFT code and VASP agreed within 0.05 eV on a centre and 1 point on a share nine times in ten, but another choice of orbitals often changes a share by 10 to 60% of itself, and typically moves a centre by 0.1 eV, or by 0.3 for an early metal's d and 0.7 for a metal's p."}, "notes": ["Our DFT code projects the states on free atoms' orbitals, made orthogonal by Löwdin's method, and our own script averages over energy, so counts and shares are approximate.", "A shell's centre is the mean energy of the middle 80% of its filled states, over all its element's atoms, and its marks are the means around their 10% and 90% points. Its count includes its share of the bonds, so a formally empty shell has one too.", "Energies are from the Fermi level, and states are counted down to −12 eV, or −17 for Y 4d and Al 3p. A shell may have gaps between its marks, so its centre is a mean and needn't be a level. Weight in a distant band can pull a mark far out, and the centre too.", "Densities of states are of both spins, and are converged to about 5%, except beside narrow peaks and in dips. Those at the Fermi level are averaged over about 0.1 eV, so beside a steep edge they take in its tail.", "The rest of the states lies in shells that aren't named, such as most elements' outer s, or in no orbital, as between the atoms. Most metals' empty p shells aren't projected on, so their neighbours' counts and shares take in part of that weight.", "The d shell of Y is wide enough to take in part of the neighbours' states, so its weight in the filled states and at the Fermi level can be too high."], "structure": {"cell": {"a": 7.471, "c": 28.271}, "sites": [["Y", "6c", 0, 0, 0.1669], ["Pd", "18f", -0.0001, 0.6586, 0.4185], ["Al", "6c", 0, 0, 0.0501], ["Al", "6c", 0, 0, 0.2837], ["Al", "6c", 0, 0, 0.384], ["Al", "9d", 0.6667, 0, 0], ["Al", "9e", 0.7956, 0, 0.5], ["Al", "18f", 0, 0.3272, 0.5651]], "relaxed_in": "r²SCAN", "starting_structure": "a guess, made by putting other elements into another crystal's structure, and relaxing or resizing it with learned potentials"}, "values": {"filled_shells": {"Y 4d": {"electrons_per_atom": 2.4, "centre_eV": -2.27, "lower_mark_eV": -6.2, "upper_mark_eV": -0.4}, "Pd 4d": {"electrons_per_atom": 9.3, "centre_eV": -4.64, "lower_mark_eV": -5.9, "upper_mark_eV": -3.0}, "Al 3p": {"electrons_per_atom": 2.1, "centre_eV": -3.54, "lower_mark_eV": -7.5, "upper_mark_eV": -0.8}}, "states_at_the_fermi_level_per_eV_per_atom": 0.16, "mean_states_per_eV_per_atom_in_ranges_from_the_fermi_level": {"−1.5 to 0 eV": 0.36, "−0.3 to 0 eV": 0.2, "0 to 0.3 eV": 0.14, "0 to 1.5 eV": 0.22}, "shares_at_the_fermi_level_percent": {"Al 3p": 56, "Y 4d": 19, "Pd 4d": 10, "the rest": 15}, "states_at_the_fermi_level_per_eV_per_atom_of_its_element": {"Y 4d": 0.39, "Pd 4d": 0.069, "Al 3p": 0.13}}, "ground_state": {"method": "r²SCAN", "program": "our DFT code", "energy_above_hull_meV_per_atom": 0, "magnetic_order": "none"}, "notes_on_the_results": {"notes": ["Within 1.5 eV of the Fermi level the density of states, per eV and atom and averaged over about 0.1 eV, is highest (0.52) at the lower end of that range. Within 1.5 eV of the Fermi level it is lowest (0.12) at +0.60 eV."]}, "run_times": {"this_property": ["Our DFT code, r²SCAN single point with density of states (26 atoms, 6×6×6 k-mesh, 11×11×11 k-mesh for the density of states): 2.0 min on 16 vCPUs (AMD EPYC)."]}}